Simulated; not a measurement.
{"series": "Bi in place of W at the dislocations of W", "what_changes": "the dislocation", "about": "These values are gathered from the members' own records, and the series may have further members that aren't given here. A pair of members is compared in the methods that have both. The methods disagree on it if two put it in opposite orders, each by more than any stated margin, and it's otherwise too close to tell if one is within that margin. Signs are counted likewise. A percentage is null where the mean size is within the margin. Agreement between methods doesn't show that they're right.", "quantities": [{"quantity": "the binding energy at the best place found, in eV (positive for attraction)", "methods_and_checks": ["Plane-wave PAW DFT, on periodic arrays of dislocations 1 to 4 nm apart. PBEsol relaxed the structures, or RPBE those of Fe, Co and Ni, and the other methods are single points. This kind of calculation narrowly missed its check against measurements. r²SCAN gave 9 of 13 bindings within a factor of 1.5 (median error 18%), while H in Al, N in Fe, O in Ta and Ag in Al were 36 to 70% too weak. Differences between like cases had 13 of 16 signs right, but a median error of 53%, where 50% was allowed. That covers only the hosts Al, Fe, Ni, Cu, Ag, Ta and W."], "members": [{"member": "1/2⟨111⟩ 71° mixed dislocation", "PBEsol": 2.04, "r²SCAN": 2.15, "RPBE": 2.06}, {"member": "1/2⟨111⟩ edge dislocation", "PBEsol": 2.49, "r²SCAN": 2.65, "RPBE": 2.53}, {"member": "1/2⟨111⟩ screw dislocation", "PBEsol": 1.12, "r²SCAN": 1.23, "RPBE": 1.13}, {"member": "⟨100⟩ edge dislocation", "PBEsol": 3.21, "r²SCAN": 3.3, "RPBE": 3.2}], "agreement": {"margin": 0.03, "all methods": {"on_each_member's_sign": {"agree": 4, "disagree": 0}, "on_each_pair's_order": {"agree": 6, "disagree": 0}}, "r²SCAN against PBEsol": {"on_each_member's_sign": {"agree": 4, "disagree": 0}, "on_each_pair's_order": {"agree": 6, "disagree": 0}, "mean_difference": 0.117, "mean_absolute_difference_as_percent_of_the_mean_size": 5.3, "mean_absolute_difference_in_changes_between_members_as_percent_of_their_mean_size": 3.1}, "RPBE against PBEsol": {"on_each_member's_sign": {"agree": 4, "disagree": 0}, "on_each_pair's_order": {"agree": 6, "disagree": 0}, "mean_difference": 0.015, "mean_absolute_difference_as_percent_of_the_mean_size": 0.9, "mean_absolute_difference_in_changes_between_members_as_percent_of_their_mean_size": 2.4}}}]}